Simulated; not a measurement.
{"subject": "a clean grain boundary", "material": "RuAl (CsCl type)", "boundary": "Σ17 (223)[1-10] symmetric tilt boundary", "method": "Plane-wave PAW DFT in our DFT code, at 0 K, without vibrations or spin–orbit coupling. The cell is a periodic bicrystal of 68 atoms, with two equivalent boundaries about 13 Å apart. r²SCAN relaxed its atoms (to 0.01 eV/Å, from a shaken start in place of the program's test for saddles) and its third vector, with the other two held at r²SCAN's bulk lattice. The boundary's energy is the bicrystal's excess over the perfect crystal, on the same k-points in the plane. The work of separation is the energy to part one boundary into two faces in the same repeat, so it has no plastic work and no larger reconstruction. The faces are as the cut leaves them, and may keep part of the boundary. They may also be rough, or rebuild within that repeat as they relax. r²SCAN relaxed the faces on a coarser mesh, and their energy is on the bicrystal's. The values in PBEsol and RPBE are single points on r²SCAN's structures, scaled evenly to each method's own bulk volume. The bicrystal's mesh has 96 k-points, a Gaussian smearing of 0.15 eV is extrapolated to none, and the smooth cutoff's middle is 450 eV in r²SCAN, 450 eV in PBEsol and 450 eV in RPBE. The search for lower electronic states was on for these energies.", "search": "Potentials only proposed the structures. 327 trials, many with annealing, varied the grains' slide and the boundary's number of atoms, in repeats of up to 2 coincidence cells, at the crystal's own composition. Most ran on the learned potential NEP89, and the learned potential PET-MAD ranked the best. The first two searches, which were independent, ended on the same energy. r²SCAN relaxed 5 candidates, and this is the lowest that ended soundly, or the simplest within 0.003 J/m² plus 0.7% of it. The cut is the weakest that the potential found in 677 trials, in the boundary's own repeat and a larger one. It tried flat and wavy cuts, and others from annealing which side each atom goes to, on a fitted count of broken bonds.", "lab_check": "Our energies of conducting compounds' boundaries have no lab check, as we found no usable measurement.", "our_tests": "These are of samples from all our crystals. Of 62 boundaries searched again, about three times as long and from other seeds, 4 fell by 3 to 5% in energy and no other by over 1%. In 30, grains 1.7 times as thick changed the energy by 1.3% on average (at most 6.5%), and the excess volume by 0.03 Å (10% of its mean). Relaxing 13 again, with no symmetry and the program's own tolerances and test for saddles, left 12 within 0.5%, while one grain of the other transformed. On six, VASP's r²SCAN was within 3% of our DFT code's in the work of separation, and in the energy within 4%, or 0.003 J/m² for a twin of 0.02.", "doubts": ["Its work of separation is an upper bound, as a larger repeat or a further search may find a weaker cut."], "geometry": {"relation": "The upper grain is the lower one turned by 180° about the boundary's normal.", "disorientation_deg": 61.9, "lower_grain's_directions": {"x": "[1-10]", "y": "[33-4]"}, "r²SCAN_lattice_constants_A": [2.983, 2.983, 2.983], "in_series": ["symmetric tilt about [1-10], at 86.6° (the tilt angle, which is 0° on (001))"]}, "boundary_energy_J_m2": {"r²SCAN": 1.55, "PBEsol": 1.523, "RPBE": 1.363}, "work_of_separation_J_m2": {"r²SCAN": 4.04, "PBEsol": 4.17, "RPBE": 3.44}, "agreement": "The methods agree on the sign of the boundary's energy, and span 12% of r²SCAN's value. The methods agree on the sign of the work of separation, and span 18% of r²SCAN's value.", "r²SCAN_plain_faces": {"about": "r²SCAN relaxed the perfect crystal's slab, 14 Å thick or more and in its smallest repeat, at the flat cut on this plane that the potential found weakest. Where the grains' planes differ, it's the mean of their two slabs. The work to those faces is the work of that cleaving less the boundary's energy.", "work_of_cleaving_the_perfect_crystal_J_m2": 5.7, "work_of_separation_to_those_faces_J_m2": 4.15}, "r²SCAN_form": {"about": "A bond joins unlike atoms within 3.23 Å, so any between like atoms go uncounted. An atom is disturbed if its nearest shells, of twelve or more atoms, lie, as a root mean square, over a tenth of the shortest bond from their places in either grain. A hole's radius is the distance from its middle to the nearest nucleus. Counts are for one boundary.", "excess_volume_A3_per_A2": 0.33, "repeat_in_coincidence_cells": 1, "repeat's_area_A2": 36.7, "the_boundary's_plane_is": "a mirror", "disturbed_atoms_per_nm2": 30.0, "net_bonds_missing_per_nm2": 10.9, "bonds_cut_in_separation_per_nm2": 51.8, "shortest_distances_A": {"bicrystal": {"Al–Al": 2.71, "Al–Ru": 2.41, "Ru–Ru": 2.3}, "bulk": {"Al–Al": 2.98, "Al–Ru": 2.58, "Ru–Ru": 2.98}}, "roomiest_hole's_radius_A": {"bicrystal": 2.16, "bulk": 1.67}}, "r²SCAN_sites": {"about": "The 12 most disturbed of the boundary's unlike sites, and then the bulk's.", "columns": ["element", "height_over_the_boundary_A", "in_each_repeat", "bonds", "shortest_bond_A", "mean_bond_A", "voronoi_volume_A3", "bader_charge_e"], "rows": [["Al", 0.0, 1, 9, 2.57, 2.76, 16.5, 1.8], ["Al", 0.0, 1, 7, 2.41, 2.55, 13.7, 2.09], ["Ru", 0.0, 1, 8, 2.52, 2.65, 14.0, -2.08], ["Ru", 1.15, 2, 7, 2.53, 2.61, 13.2, -1.87], ["Ru", 1.33, 2, 7, 2.51, 2.66, 14.5, -1.61], ["Al", 1.35, 2, 7, 2.49, 2.6, 13.6, 1.98], ["Al", 2.02, 2, 7, 2.49, 2.54, 14.4, 2.06], ["Ru", 2.89, 2, 8, 2.49, 2.64, 13.8, -1.96], ["Al", 3.62, 2, 8, 2.46, 2.58, 13.1, 2.11], ["Al", 2.61, 2, 8, 2.55, 2.62, 13.8, 2.05], ["Ru", 2.37, 2, 8, 2.41, 2.58, 13.2, -2.19], ["Ru", 3.8, 2, 8, 2.49, 2.57, 13.2, -2.27], ["Ru", "bulk", null, 8, 2.58, 2.58, 13.3, -2.12], ["Al", "bulk", null, 8, 2.58, 2.58, 13.3, 2.12]]}, "r²SCAN_other_forms": [{"repeat_in_coincidence_cells": 1, "boundary_energy_J_m2": 1.682, "excess_volume_A3_per_A2": 0.28}, {"repeat_in_coincidence_cells": 2, "boundary_energy_J_m2": 1.68, "excess_volume_A3_per_A2": 0.3}], "r²SCAN_structure": {"about": "The relaxed bicrystal, in Cartesian Å. One boundary lies at z = 12.63, and the other at about 0.", "cell": [[4.219, 0.0, 0.0], [-2.109, 8.697, 0.0], [0.0, 0.0, 25.252]], "atoms": ["Al -1.05 6.91 0.00", "Al 3.16 1.81 0.00", "Ru 3.16 4.34 0.00", "Ru 1.05 0.76 1.15", "Ru 1.05 5.88 1.33", "Al 1.05 3.36 1.35", "Al 1.05 8.36 2.02", "Ru 3.16 2.27 2.37", "Al -1.05 4.84 2.61", "Ru -1.05 7.37 2.89", "Al 1.05 1.32 3.62", "Ru 1.05 3.87 3.80", "Al 1.05 6.40 4.05", "Ru 3.16 0.24 4.51", "Al 3.16 2.82 4.91", "Ru -1.05 5.37 5.17", "Al -1.05 7.92 5.54", "Ru 1.05 1.80 6.03", "Al 1.05 4.35 6.31", "Ru 1.05 6.89 6.59", "Al 3.16 0.78 7.08", "Ru 3.16 3.32 7.46", "Al -1.05 5.88 7.71", "Ru -1.05 8.46 8.11", "Al 1.05 2.30 8.58", "Ru 1.05 4.83 8.83", "Al 1.05 7.37 9.01", "Ru 3.16 1.32 9.73", "Al 3.16 3.85 10.02", "Ru -1.05 6.43 10.26", "Al 1.05 0.34 10.61", "Al 1.05 5.34 11.27", "Ru 1.05 2.82 11.30", "Ru 1.05 7.94 11.47", "Al 3.16 1.79 12.63", "Al -1.05 6.88 12.63", "Ru -1.05 4.36 12.63", "Ru 1.05 7.94 13.78", "Ru 1.05 2.82 13.95", "Al 1.05 5.34 13.98", "Al 1.05 0.34 14.64", "Ru -1.05 6.43 14.99", "Al 3.16 3.85 15.23", "Ru 3.16 1.32 15.52", "Al 1.05 7.37 16.24", "Ru 1.05 4.83 16.42", "Al 1.05 2.30 16.68", "Ru -1.05 8.46 17.14", "Al -1.05 5.88 17.54", "Ru 3.16 3.32 17.80", "Al 3.16 0.78 18.17", "Ru 1.05 6.89 18.66", "Al 1.05 4.35 18.94", "Ru 1.05 1.80 19.22", "Al -1.05 7.92 19.71", "Ru -1.05 5.37 20.08", "Al 3.16 2.82 20.34", "Ru 3.16 0.24 20.74", "Al 1.05 6.40 21.20", "Ru 1.05 3.87 21.46", "Al 1.05 1.32 21.63", "Ru -1.05 7.37 22.36", "Al -1.05 4.84 22.65", "Ru 3.16 2.27 22.88", "Al 1.05 8.36 23.24", "Al 1.05 3.36 23.90", "Ru 1.05 5.88 23.93", "Ru 1.05 0.76 24.10"]}, "notes_on_the_results": {"doubts": ["In r²SCAN the cleaved cell is spin-polarised."]}, "run_times": ["search for the boundary's low forms, on the learned potential NEP89 (in LAMMPS) and the learned potential PET-MAD, 2 runs: 291 to 368 s each on 16 vCPUs (AMD EPYC).", "r²SCAN relaxation of the bulk, in our DFT code (2 atoms): 21 s on 16 vCPUs (AMD EPYC).", "r²SCAN relaxation of one form of the boundary, with single points of it and of the perfect crystal, in our DFT code, 3 runs (68 atoms): 106 to 141 s each on 16 vCPUs (AMD EPYC).", "r²SCAN relaxation of one form of the boundary, with single points of it and of the perfect crystal, in our DFT code, 2 runs (132 atoms): 200 to 207 s each on 32 vCPUs (AMD EPYC).", "r²SCAN single points of the bicrystal and the perfect crystal, in our DFT code, 2 runs (68 atoms): 488 to 759 s each on 16 vCPUs (AMD EPYC).", "search for the weakest cut, on the learned potential PET-MAD, 2 runs (68 to 136 atoms): 58 to 78 s each on 16 vCPUs (AMD EPYC).", "r²SCAN relaxation and single point of the cleaved cell, in our DFT code, 2 runs (68 atoms): 2,319 to 3,512 s each on 16 vCPUs (AMD EPYC).", "search for the weakest cut, by annealing on broken bonds and then on the learned potential PET-MAD, 2 runs (68 to 136 atoms): 177 to 182 s each on 16 vCPUs (AMD EPYC, Intel Xeon).", "r²SCAN relaxation and single point of the cleaved cell, in our DFT code, 2 runs (40 to 68 atoms): 58 to 59 s each on one H100.", "PBEsol relaxation of the bulk, in our DFT code (2 atoms): 11 s on 16 vCPUs (AMD EPYC).", "PBEsol single points of the bicrystal and the perfect crystal, in our DFT code (68 atoms): 272 s on 16 vCPUs (AMD EPYC).", "PBEsol single point of the cleaved cell, in our DFT code (68 atoms): 18 s on one H100.", "RPBE relaxation of the bulk, in our DFT code (2 atoms): 16 s on 16 vCPUs (AMD EPYC).", "RPBE single points of the bicrystal and the perfect crystal, in our DFT code (68 atoms): 272 s on 16 vCPUs (AMD EPYC).", "RPBE single point of the cleaved cell, in our DFT code (68 atoms): 19 s on one H100.", "r²SCAN single points of the bicrystal and the perfect crystal, in our DFT code (132 atoms): 1,753 s on 32 vCPUs (AMD EPYC).", "search for the perfect crystal's weakest flat cut, on the learned potential PET-MAD (40 atoms): 20 s on 8 vCPUs (Intel Xeon)."]}